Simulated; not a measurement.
{"series": "Cr in place of Fe at the dislocations of Fe", "what_changes": "the dislocation", "about": "These values are gathered from the members' own records, and the series may have further members that aren't given here. A pair of members is compared in the methods that have both. The methods disagree on it if two put it in opposite orders, each by more than any stated margin, and it's otherwise too close to tell if one is within that margin. Signs are counted likewise. A percentage is null where the mean size is within the margin. Agreement between methods doesn't show that they're right.", "quantities": [{"quantity": "the binding energy at the best place found, in eV (positive for attraction)", "methods_and_checks": ["Plane-wave PAW DFT, on periodic arrays of dislocations 1 to 4 nm apart. PBEsol relaxed the structures, or RPBE those of Fe, Co and Ni, and the other methods are single points. This kind of calculation narrowly missed its check against measurements. r²SCAN gave 9 of 13 bindings within a factor of 1.5 (median error 18%), while H in Al, N in Fe, O in Ta and Ag in Al were 36 to 70% too weak. Differences between like cases had 13 of 16 signs right, but a median error of 53%, where 50% was allowed. That covers only the hosts Al, Fe, Ni, Cu, Ag, Ta and W."], "members": [{"member": "1/2⟨111⟩ edge dislocation", "note": "Its record lists doubts.", "RPBE": -0.04, "r²SCAN": 0.04}, {"member": "1/2⟨111⟩ screw dislocation", "note": "Its record lists doubts.", "RPBE": -0.01, "r²SCAN": -0.05}], "agreement": {"margin": 0.03, "r²SCAN against RPBE": {"on_each_member's_sign": {"agree": 0, "disagree": 1, "too_close_to_tell": 1}, "on_each_pair's_order": {"agree": 0, "disagree": 0, "too_close_to_tell": 1}, "mean_difference": 0.02, "mean_absolute_difference_as_percent_of_the_mean_size": null, "mean_absolute_difference_in_changes_between_members_as_percent_of_their_mean_size": null}}}]}